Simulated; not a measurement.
{"formula": "SrCa2MoN4", "space_group": "Pbca", "property": "effective masses", "method": {"name": "r²SCAN without spin–orbit coupling or phonons, as the bare bands' conductivity masses, averaged over each edge's carriers at 300 K", "program": "The DFT code and BoltzTraP2 26.3.1", "known_error": "We have no test on bands as narrow as its holes', whose masses depend strongly on the functional, and whose real carriers often hop as small polarons, while in our tests the electrons' masses of 12 semiconductors were 8% off HSE06's."}, "notes": ["A carrier's mass is the harmonic mean over directions.", "The distance to the next band is the least at one k-point, among the states within 0.1 eV of the edge.", "Coordinates of k are in the reciprocal axes of the conventional cell.", "The remaining notes are on the crystal's structure and ground state.", "The gap in r²SCAN is typically 20 to 30% too narrow, by our tests."], "values": {"electron_mass_mₑ": 1.7, "electron_masses_by_direction_mₑ": {"along a": 0.96, "along c": 1.8, "along b": 6.0}, "electron_density_of_states_mass_mₑ": 2.8, "effective_density_of_conduction_states_at_300_K_per_cm3": 1.2e+20, "conduction_bottom_at": "near k = (0, 0.22, 0)", "distance_to_the_next_conduction_band_eV": 0.0, "hole_mass_mₑ": 6.2, "hole_masses_by_direction_mₑ": {"along b": 5.3, "along c": 6.0, "along a": 7.9}, "hole_density_of_states_mass_mₑ": 10, "effective_density_of_valence_states_at_300_K_per_cm3": 8.5e+20, "valence_top_at": "near k = (0.2, 0, 0.13)", "distance_to_the_next_valence_band_eV": 0.0}, "structure": {"cell": {"a": 9.259, "b": 11.297, "c": 10.113}, "sites": [["Sr", "8c", 0.1895, 0.1181, 0.2223], ["Ca", "8c", 0.0279, 0.102, 0.6224], ["Ca", "8c", 0.1312, 0.6386, 0.5324], ["Mo", "8c", 0.1918, 0.1118, 0.8985], ["N", "8c", 0.0541, 0.0041, 0.8392], ["N", "8c", 0.1065, 0.2309, 0.9984], ["N", "8c", 0.1826, 0.527, 0.0066], ["N", "8c", 0.2062, 0.6733, 0.757]], "relaxed_in": "r²SCAN", "starting_structure": "a guess, made by putting other elements into another crystal's structure, and relaxing or resizing it with learned potentials"}, "ground_state": {"method": "r²SCAN", "program": "dft", "energy_above_hull_meV_per_atom": 0, "magnetic_order": "none"}, "notes_on_the_results": {"notes": ["The valence band comes within 0.02 eV of its top at a point near k = (0, 0.22, 0) too."]}, "run_times": {"this_property": ["r²SCAN single point with band energies, 7 runs (64 atoms, 12 k-points): from 15 s (bands at 2 k-points) to 4.4 min (bands at 320 k-points) on 16 vCPUs, summing to 14 min.", "BoltzTraP2, band interpolation and Boltzmann transport (64 atoms, 22 bands, 400 irreducible k-points): 10 s on 4 vCPUs (AMD EPYC).", "Together these used 3.7 vCPU-hours."]}}